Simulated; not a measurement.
{"formula": "MgNi4B4", "space_group": "P4_2/n", "property": "Bader charges", "method": {"name": "r²SCAN, with Bader's analysis of the density", "program": "our DFT code", "known_error": "In our tests on over 100 crystals, our DFT code's and VASP's mean charges of an element differed by 0.01 e in the median, and by about 0.3 e at most, in perchlorates, where our DFT code's match a calculation with all the electrons."}, "notes": ["A Bader charge is not an oxidation state: in a salt it's usually smaller, and in an alloy it also counts how the atoms share the space.", "Our own script averages the atoms' charges, and gives any maximum of the density on a bond between two like atoms of a non-metal or metalloid to those atoms.", "Electrons between the atoms, as in an electride, count as an atom's unless the density has a maximum there."], "values": {"mean_charges_e": {"Mg": 1.67, "Ni": -0.02, "B": -0.39}, "mean_basin_volumes_Å3": {"Mg": 5.9, "Ni": 11.2, "B": 9.5}}, "structure": {"origin_choice": 2, "cell": {"a": 6.719, "c": 3.927}, "sites": [["Mg", "2a", 0.25, 0.25, 0.25], ["Ni", "8g", 0.1171, 0.6208, 0.1276], ["B", "8g", 0.066, 0.9256, 0.1351]], "relaxed_in": "r²SCAN", "starting_structure": "a guess, made by putting other elements into a known structure and scaling its cell"}, "ground_state": {"method": "r²SCAN", "program": "our DFT code", "energy_above_hull_meV_per_atom": 102, "magnetic_order": "none"}, "run_times": {"this_property": ["Our DFT code, r²SCAN single point with Bader charges (18 atoms, 504 k-points): 21 s on 16 vCPUs (Intel Xeon)."]}}